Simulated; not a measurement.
{"title": "Ordered monolayers of R–PO(OH)₂ (R = 11-hydroxyundecyl) on bare Al(111)", "method": "Plane-wave PAW DFT in VASP 6.6.1, at 0 K with no vibrations. rev-vdW-DF2 relaxed the structures, and r²SCAN+rVV10, optB88-vdW and BEEF-vdW are single points on those. The three vdW-DFs use VASP's recommended PAW datasets at 500 eV, and r²SCAN+rVV10 harder ones at 600 eV. The single points have real-space projectors, a dipole correction and on a metal a finer mesh of k-points than the relaxations. Smearing is Gaussian, of 0.15 eV on a metal and otherwise 0.03, and energies are extrapolated to none. At each density, rigid molecules with extended chains were packed from random starts, the learned potential PET-MAD-S with D3 relaxed and varied the best of those, and DFT relaxed the lowest few. The free molecule is the lowest of up to four conformers, with its chain extended. A second search on the potential began from the lowest arrangements of the heads and their protons that it had found with ethyl tails.", "known_errors": "This kind of calculation missed our marks against measured monolayers, each of which was compared at its measured density, or else at the one with the lowest energy per molecule. For 33 layers the change of work function was off by 0.5 to 0.6 eV (69 to 87%, by the functional), mostly too negative, which is about as poor as guessing one value. Only 8 of those were measured from a clean face, and there rev-vdW-DF2 was off by 0.4 eV (56%). The tilts of 22 were off by 23° (109%), mostly too large. The thicknesses of 13 were off by 18%, and the densities of 18 by 19%, both mostly too small. The energies are unchecked. A second, harder search of 55 random layers found a packing over 0.1 eV lower for 3 of them, by up to 0.3 eV (16%). It moved their changes of work function, which depend strongly on the packing, by about 0.14 eV (12%) on average, and by up to 1.6 eV. Finer k-points moved 16 layers' energies by at most 0.02 eV (0.3% on average). The layer is a perfect crystal with at most three molecules in its cell, on a flat face. So small a cell can space the heads unevenly, which overstates a layer's crowding. A real layer has disordered chains, domains and pinholes, and may rebuild the face, as thiolates do on Cu, Ag and Au by binding adatoms. The search started from the stated form of the head, with acidic protons free to move, so another form may be lower. No barrier to forming the layer, or to its falling apart, was calculated. The energies leave out the entropy that a gas loses on binding, and any solvent, so they don't by themselves say which density forms. ", "face": {"name": "bare Al(111)", "made": "The slab was cut from the bulk crystal, with 4 atomic layers. The lowest 2 are held at the bulk's places. It keeps the lattice constants of r²SCAN+rVV10, and was relaxed again in each layer's own cell.", "known_error": "This slab is thin: in single points with six more planes, three layers bound 0.05 to 0.14 eV (3 to 4%) more weakly, and their changes of work function were up to 0.1 eV (8%) more negative."}, "molecule": {"formula": "C₁₁H₂₅O₄P", "smiles": "OP(=O)(O)CCCCCCCCCCCO", "R": "11-hydroxyundecyl"}, "equation": "R–PO(OH)₂ → RPO₃H* + ½ H₂", "notation": "* marks what is on the face, and a negative energy is downhill from the clean face and the gas. A tilt is from the face's normal, and the thickness runs from the clean face's highest atom to each molecule's highest, both other than H, and is averaged over the cell's molecules. The change of work function is that of the vacuum level over the face, against that under the slab.", "layers": [{"molecules_per_nm²": 4.84, "area_per_molecule_Å²": 20.7, "molecules_in_the_cell": 1, "k_points": "10×10", "energy_of_the_equation_per_molecule_eV": {"rev-vdW-DF2": -3.33, "r²SCAN+rVV10": -3.41, "optB88-vdW": -3.91, "BEEF-vdW": -2.75}, "energy_per_area_in_rev-vdW-DF2_eV_per_nm²": -16.1, "change_of_work_function_eV": {"r²SCAN+rVV10": -3.09}, "work_function_of_the_clean_slab_eV": {"rev-vdW-DF2": 4.32, "r²SCAN+rVV10": 4.21, "optB88-vdW": 4.26, "BEEF-vdW": 4.32}, "tilt_of_each_tail_degrees": [35], "thickness_Å": 15.5, "gauche_bonds_within_the_cell's_tails": 0, "each_molecule's_bonds_to_the_face_Å": ["O–Al 1.92, O–Al 2.00"], "packings_relaxed_with_the_potential": 228, "DFT's_other_packings_above_it_eV_per_molecule": [0.02, 0.03]}, {"molecules_per_nm²": 4.15, "area_per_molecule_Å²": 24.1, "molecules_in_the_cell": 2, "k_points": "4×9", "energy_of_the_equation_per_molecule_eV": {"rev-vdW-DF2": -3.43, "r²SCAN+rVV10": -3.44, "optB88-vdW": -4.0, "BEEF-vdW": -3.04}, "energy_per_area_in_rev-vdW-DF2_eV_per_nm²": -14.2, "change_of_work_function_eV": {"r²SCAN+rVV10": -1.99}, "work_function_of_the_clean_slab_eV": {"rev-vdW-DF2": 4.23, "r²SCAN+rVV10": 4.15, "optB88-vdW": 4.21, "BEEF-vdW": 4.27}, "tilt_of_each_tail_degrees": [42, 42], "thickness_Å": 14.5, "gauche_bonds_within_the_cell's_tails": 0, "each_molecule's_bonds_to_the_face_Å": ["O–Al 1.91, O–Al 1.99", "O–Al 1.90, O–Al 1.96"], "packings_relaxed_with_the_potential": 239, "DFT's_other_packings_above_it_eV_per_molecule": [0.06, 0.21, 0.27]}, {"molecules_per_nm²": 3.63, "area_per_molecule_Å²": 27.6, "molecules_in_the_cell": 1, "k_points": "7×8", "energy_of_the_equation_per_molecule_eV": {"rev-vdW-DF2": -3.42, "r²SCAN+rVV10": -3.43, "optB88-vdW": -3.98, "BEEF-vdW": -2.96}, "energy_per_area_in_rev-vdW-DF2_eV_per_nm²": -12.4, "change_of_work_function_eV": {"r²SCAN+rVV10": -0.93}, "work_function_of_the_clean_slab_eV": {"rev-vdW-DF2": 4.3, "r²SCAN+rVV10": 4.17, "optB88-vdW": 4.23, "BEEF-vdW": 4.29}, "tilt_of_each_tail_degrees": [51], "thickness_Å": 12.5, "gauche_bonds_within_the_cell's_tails": 0, "each_molecule's_bonds_to_the_face_Å": ["O–Al 1.91, O–Al 1.98"], "packings_relaxed_with_the_potential": 239, "DFT's_other_packings_above_it_eV_per_molecule": [0.04, 0.07]}], "between_the_densities": {"molecules_per_nm²_with_the_lowest_energy_per_molecule": {"rev-vdW-DF2": 4.15, "r²SCAN+rVV10": 4.15, "optB88-vdW": 4.15, "BEEF-vdW": 4.15}, "one_density_is_within_0.05_eV_of_the_lowest_in_every_method": true, "energy_of_each_added_molecule_eV": {"from 3.63 to 4.15 per nm²": {"rev-vdW-DF2": -3.5, "r²SCAN+rVV10": -3.5, "optB88-vdW": -4.1, "BEEF-vdW": -3.6}, "from 4.15 to 4.84 per nm²": {"rev-vdW-DF2": -2.7, "r²SCAN+rVV10": -3.2, "optB88-vdW": -3.4, "BEEF-vdW": -1.0}}, "note": "An added molecule's energy is a small difference between two layers, which magnifies their errors several times."}, "structure_of_one_layer": {"molecules_per_nm²": 4.84, "cell_Å": [[-4.23, -2.442, 0.0], [0.0, -4.885, 0.0], [0.0, 0.0, 42.0]], "atoms_Å": ["Al -2.82 -3.26 1.00 held", "Al -1.41 -4.07 3.30 held", "Al 0.04 0.01 5.70", "Al -2.80 -3.27 8.29", "Al -1.41 -0.81 1.00 held", "Al 0.00 -1.63 3.30 held", "Al -2.86 -4.87 5.74", "Al -1.39 -0.84 7.89", "Al 0.00 -3.26 1.00 held", "Al -2.82 -1.63 3.30 held", "Al -1.41 -2.49 5.71", "Al -0.01 -3.30 8.26", "O -2.76 -3.45 10.28", "P -3.16 -4.78 10.94", "O -4.23 -5.55 10.16", "O -1.89 -5.75 11.09", "C -3.69 -4.49 12.64", "C -4.07 -5.80 13.34", "C -4.70 -5.58 14.72", "C -5.04 -6.88 15.43", "C -5.67 -6.69 16.80", "C -5.99 -8.00 17.52", "C -6.62 -7.81 18.90", "C -6.93 -9.13 19.60", "C -7.54 -8.95 21.00", "C -7.85 -10.27 21.68", "C -8.49 -10.10 23.04", "O -8.69 -11.42 23.60", "H -2.10 -6.70 10.82", "H -4.53 -3.79 12.59", "H -2.86 -3.98 13.16", "H -3.18 -6.44 13.44", "H -4.78 -6.35 12.70", "H -4.01 -4.98 15.35", "H -5.62 -4.96 14.61", "H -4.12 -7.49 15.53", "H -5.72 -7.48 14.79", "H -4.99 -6.08 17.44", "H -6.60 -6.09 16.70", "H -6.67 -8.60 16.88", "H -5.07 -8.60 17.61", "H -5.94 -7.21 19.53", "H -7.55 -7.21 18.80", "H -7.62 -9.72 18.98", "H -6.01 -9.73 19.68", "H -6.85 -8.36 21.63", "H -8.46 -8.34 20.92", "H -6.92 -10.86 21.80", "H -8.52 -10.88 21.05", "H -9.45 -9.57 22.95", "H -7.84 -9.49 23.70", "H -9.18 -11.32 24.44"]}, "run_times": ["rev-vdW-DF2 relaxation of a molecule in VASP, with the learned potential PET-MAD-S choosing the steps, 4 runs (41 atoms): 391 to 635 s each on 32 vCPUs (AMD EPYC).", "single points of a molecule in VASP, in rev-vdW-DF2, optB88-vdW, BEEF-vdW (41 atoms): 490 s on 32 vCPUs (AMD EPYC).", "single points of a molecule in VASP, in r²SCAN+rVV10 (41 atoms): 431 s on 32 vCPUs (AMD EPYC).", "rev-vdW-DF2 relaxation of a molecule in VASP, with the learned potential PET-MAD-S choosing the steps (2 atoms): 160 s on 8 vCPUs (AMD EPYC).", "single points of a molecule in VASP, in rev-vdW-DF2, optB88-vdW, BEEF-vdW (2 atoms): 206 s on 8 vCPUs (AMD EPYC).", "single points of a molecule in VASP, in r²SCAN+rVV10 (2 atoms): 183 s on 8 vCPUs (AMD EPYC).", "search over packings with the learned potential PET-MAD-S and D3, 12 runs (24 to 56 atoms): 143 to 459 s each on 16 vCPUs (AMD EPYC).", "rev-vdW-DF2 relaxation in VASP, with the learned potential PET-MAD-S choosing the steps, 10 runs (52 to 108 atoms): 743 to 5,947 s each on 32 vCPUs (AMD EPYC, Intel Xeon).", "rev-vdW-DF2 relaxation in VASP, with the learned potential PET-MAD-S choosing the steps, 7 runs (12 to 28 atoms): 400 to 917 s each on 16 vCPUs (AMD EPYC, Intel Xeon).", "single points in VASP, in rev-vdW-DF2, optB88-vdW, BEEF-vdW, 4 runs (52 to 108 atoms): 1,127 to 7,147 s each on 32 vCPUs (AMD EPYC).", "single points in VASP, in r²SCAN+rVV10, 6 runs (12 to 108 atoms): 419 to 4,033 s each on 32 vCPUs (AMD EPYC, Intel Xeon).", "single points in VASP, in rev-vdW-DF2, with spin, 3 runs (52 to 108 atoms): 289 to 1,048 s each on 32 vCPUs (AMD EPYC).", "single points in VASP, in rev-vdW-DF2, optB88-vdW, BEEF-vdW, 4 runs (12 to 28 atoms): 534 to 1,054 s each on 16 vCPUs (AMD EPYC).", "search over packings with the learned potential PET-MAD-S and D3, 6 runs (52 to 108 atoms): 304 to 1,014 s each on 32 vCPUs (AMD EPYC, Intel Xeon)."]}